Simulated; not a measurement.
{"formula": "Mg31ZnO32", "space_group": "Pm-3m", "property": "infrared spectrum", "method": {"name": "r²SCAN, from the harmonic vibrations at Γ and the Born charges", "program": "dft", "known_error": "In our tests of r²SCAN on 200 measured infrared and Raman lines of 41 crystals, half of the frequencies were within 1.6% and nine in ten within 7%, soft ones worst, but no intensity was compared with a measurement."}, "notes": ["Only a few kinds of bond are examined in naming a mode's motion, so it may also stretch others.", "The lines are at their harmonic, transverse frequencies. Stability away from Γ wasn't calculated. Intensities are areas, averaged over directions and for a mole of the formula as it's written. A relative one has the largest as 100, and is null where symmetry forbids the line. Only the main shares of the kinetic energy are given.", "The remaining notes are on the crystal's structure and ground state.", "The gap in r²SCAN is typically 20 to 30% too narrow, by our tests."], "structure": {"cell": {"a": 8.413}, "sites": [["Mg", "1a", 0, 0, 0], ["Mg", "3c", 0, 0.5, 0.5], ["Mg", "3d", 0.5, 0, 0], ["Mg", "12i", 0, 0.2501, 0.2501], ["Mg", "12j", 0.5, 0.2501, 0.2501], ["Zn", "1b", 0.5, 0.5, 0.5], ["O", "6e", 0.2499, 0, 0], ["O", "6f", 0.2472, 0.5, 0.5], ["O", "8g", 0.2502, 0.2502, 0.2502], ["O", "12h", 0.2498, 0.5, 0]], "relaxed_in": "r²SCAN", "starting_structure": "a guess, made by putting other elements into another crystal's structure, and relaxing or resizing it with learned potentials"}, "values": {"infrared_active_lines": 20, "strongest_line_cm-1": 396, "its_intensity_km_per_mol": 34920, "total_intensity_km_per_mol": 38108, "highest_polar_longitudinal_frequency_cm-1": 715, "lines": [{"frequency_cm-1": 166, "symmetry": "T1u", "relative_intensity": 0, "raman_active": false, "kinetic_energy": "Zn 81%"}, {"frequency_cm-1": 219, "symmetry": "T2g", "relative_intensity": null, "raman_active": true, "kinetic_energy": "Mg 72%, O 28%"}, {"frequency_cm-1": 220, "symmetry": "T2u", "relative_intensity": null, "raman_active": false, "kinetic_energy": "Mg 73%, O 27%"}, {"frequency_cm-1": 222, "symmetry": "T1g", "relative_intensity": null, "raman_active": false, "kinetic_energy": "Mg 73%, O 27%"}, {"frequency_cm-1": 236, "symmetry": "T1u", "relative_intensity": 0, "raman_active": false, "kinetic_energy": "Mg 70%, O 24%"}, {"frequency_cm-1": 264, "symmetry": "Eg", "relative_intensity": null, "raman_active": true, "kinetic_energy": "Mg 92%"}, {"frequency_cm-1": 266, "symmetry": "T2u", "relative_intensity": null, "raman_active": false, "kinetic_energy": "Mg 93%"}, {"frequency_cm-1": 267, "symmetry": "T1g", "relative_intensity": null, "raman_active": false, "kinetic_energy": "Mg 92%"}, {"frequency_cm-1": 267, "symmetry": "A2g", "relative_intensity": null, "raman_active": false, "kinetic_energy": "Mg 93%"}, {"frequency_cm-1": 272, "symmetry": "T1u", "relative_intensity": 0, "raman_active": false, "kinetic_energy": "Mg 95%"}, {"frequency_cm-1": 277, "symmetry": "T2u", "relative_intensity": null, "raman_active": false, "kinetic_energy": "Mg 100%"}, {"frequency_cm-1": 278, "symmetry": "Eu", "relative_intensity": null, "raman_active": false, "kinetic_energy": "Mg 100%"}, {"frequency_cm-1": 289, "symmetry": "T1u", "relative_intensity": 0, "raman_active": false, "kinetic_energy": "Mg 87%"}, {"frequency_cm-1": 293, "symmetry": "T2u", "relative_intensity": null, "raman_active": false, "kinetic_energy": "Mg 85%, O 15%"}, {"frequency_cm-1": 309, "symmetry": "T1u", "relative_intensity": 0, "raman_active": false, "kinetic_energy": "Mg 85%"}, {"frequency_cm-1": 321, "symmetry": "T2g", "relative_intensity": null, "raman_active": true, "kinetic_energy": "Mg 90%"}, {"frequency_cm-1": 324, "symmetry": "Eg", "relative_intensity": null, "raman_active": true, "kinetic_energy": "Mg 68%, O 32%"}, {"frequency_cm-1": 325, "symmetry": "T1g", "relative_intensity": null, "raman_active": false, "kinetic_energy": "Mg 90%"}, {"frequency_cm-1": 325, "symmetry": "Eu", "relative_intensity": null, "raman_active": false, "kinetic_energy": "Mg 91%"}, {"frequency_cm-1": 325, "symmetry": "A2u", "relative_intensity": null, "raman_active": false, "kinetic_energy": "Mg 90%"}, {"frequency_cm-1": 327, "symmetry": "T1u", "relative_intensity": 0, "raman_active": false, "kinetic_energy": "Mg 74%, O 26%"}, {"frequency_cm-1": 328, "symmetry": "A1g", "relative_intensity": null, "raman_active": true, "kinetic_energy": "Mg 71%, O 29%"}, {"frequency_cm-1": 342, "symmetry": "T1u", "relative_intensity": 0, "raman_active": false, "kinetic_energy": "Mg 93%"}, {"frequency_cm-1": 343, "symmetry": "Eg", "relative_intensity": null, "raman_active": true, "kinetic_energy": "Mg 78%, O 22%"}, {"frequency_cm-1": 349, "symmetry": "A2g", "relative_intensity": null, "raman_active": false, "kinetic_energy": "Mg 100%"}, {"frequency_cm-1": 357, "symmetry": "Eg", "relative_intensity": null, "raman_active": true, "kinetic_energy": "O 72%, Mg 28%"}, {"frequency_cm-1": 365, "symmetry": "T1g", "relative_intensity": null, "raman_active": false, "kinetic_energy": "O 100%", "motion": "stretches Mg–O"}, {"frequency_cm-1": 365, "symmetry": "T2g", "relative_intensity": null, "raman_active": true, "kinetic_energy": "O 99%", "motion": "stretches Mg–O"}, {"frequency_cm-1": 366, "symmetry": "T1u", "relative_intensity": 0, "raman_active": false, "kinetic_energy": "Mg 74%, O 25%"}, {"frequency_cm-1": 372, "symmetry": "Eg", "relative_intensity": null, "raman_active": true, "kinetic_energy": "O 94%"}, {"frequency_cm-1": 374, "symmetry": "T2u", "relative_intensity": null, "raman_active": false, "kinetic_energy": "O 83%, Mg 17%"}, {"frequency_cm-1": 375, "symmetry": "T1g", "relative_intensity": null, "raman_active": false, "kinetic_energy": "O 91%"}, {"frequency_cm-1": 376, "symmetry": "T1u", "relative_intensity": 0, "raman_active": false, "kinetic_energy": "O 68%, Mg 32%"}, {"frequency_cm-1": 377, "symmetry": "A2g", "relative_intensity": null, "raman_active": false, "kinetic_energy": "O 93%"}, {"frequency_cm-1": 379, "symmetry": "T2g", "relative_intensity": null, "raman_active": true, "kinetic_energy": "Mg 98%"}, {"frequency_cm-1": 379, "symmetry": "T2u", "relative_intensity": null, "raman_active": false, "kinetic_energy": "Mg 89%"}, {"frequency_cm-1": 380, "symmetry": "T1g", "relative_intensity": null, "raman_active": false, "kinetic_energy": "Mg 97%"}, {"frequency_cm-1": 396, "symmetry": "T1u", "relative_intensity": 100, "raman_active": false, "kinetic_energy": "O 57%, Mg 42%", "motion": "stretches Mg–O"}, {"frequency_cm-1": 408, "symmetry": "T1u", "relative_intensity": 7, "raman_active": false, "kinetic_energy": "Mg 69%, O 30%"}, {"frequency_cm-1": 414, "symmetry": "Eg", "relative_intensity": null, "raman_active": true, "kinetic_energy": "Mg 71%, O 29%"}, {"frequency_cm-1": 415, "symmetry": "T2u", "relative_intensity": null, "raman_active": false, "kinetic_energy": "Mg 72%, O 28%"}, {"frequency_cm-1": 415, "symmetry": "T2g", "relative_intensity": null, "raman_active": true, "kinetic_energy": "Mg 69%, O 31%"}, {"frequency_cm-1": 420, "symmetry": "A1g", "relative_intensity": null, "raman_active": true, "kinetic_energy": "Mg 74%, O 26%"}, {"frequency_cm-1": 421, "symmetry": "T2g", "relative_intensity": null, "raman_active": true, "kinetic_energy": "O 70%, Mg 30%", "motion": "stretches Mg–O"}, {"frequency_cm-1": 421, "symmetry": "T2u", "relative_intensity": null, "raman_active": false, "kinetic_energy": "O 72%, Mg 28%", "motion": "stretches Mg–O"}, {"frequency_cm-1": 422, "symmetry": "T1u", "relative_intensity": 0, "raman_active": false, "kinetic_energy": "O 64%, Mg 36%", "motion": "stretches Mg–O"}, {"frequency_cm-1": 422, "symmetry": "T1g", "relative_intensity": null, "raman_active": false, "kinetic_energy": "O 73%, Mg 27%", "motion": "stretches Mg–O"}, {"frequency_cm-1": 425, "symmetry": "T1u", "relative_intensity": 0, "raman_active": false, "kinetic_energy": "Mg 95%"}, {"frequency_cm-1": 445, "symmetry": "T2u", "relative_intensity": null, "raman_active": false, "kinetic_energy": "O 98%", "motion": "stretches Mg–O"}, {"frequency_cm-1": 447, "symmetry": "Eg", "relative_intensity": null, "raman_active": true, "kinetic_energy": "O 100%"}, {"frequency_cm-1": 448, "symmetry": "T2u", "relative_intensity": null, "raman_active": false, "kinetic_energy": "O 86%", "motion": "stretches Mg–O"}, {"frequency_cm-1": 449, "symmetry": "T1u", "relative_intensity": 0, "raman_active": false, "kinetic_energy": "O 85%, Mg 15%", "motion": "stretches Mg–O"}, {"frequency_cm-1": 450, "symmetry": "A1g", "relative_intensity": null, "raman_active": true, "kinetic_energy": "O 98%"}, {"frequency_cm-1": 459, "symmetry": "T2g", "relative_intensity": null, "raman_active": true, "kinetic_energy": "O 90%", "motion": "stretches Mg–O"}, {"frequency_cm-1": 461, "symmetry": "A2u", "relative_intensity": null, "raman_active": false, "kinetic_energy": "O 90%", "motion": "stretches Mg–O"}, {"frequency_cm-1": 461, "symmetry": "T1u", "relative_intensity": 0, "raman_active": false, "kinetic_energy": "O 90%", "motion": "stretches Mg–O"}, {"frequency_cm-1": 461, "symmetry": "T1g", "relative_intensity": null, "raman_active": false, "kinetic_energy": "O 90%", "motion": "stretches Mg–O"}, {"frequency_cm-1": 462, "symmetry": "Eu", "relative_intensity": null, "raman_active": false, "kinetic_energy": "O 91%", "motion": "stretches Mg–O"}, {"frequency_cm-1": 502, "symmetry": "T1u", "relative_intensity": 0, "raman_active": false, "kinetic_energy": "O 98%", "motion": "stretches Mg–O"}, {"frequency_cm-1": 503, "symmetry": "T2g", "relative_intensity": null, "raman_active": true, "kinetic_energy": "O 99%", "motion": "stretches Mg–O"}, {"frequency_cm-1": 504, "symmetry": "T2u", "relative_intensity": null, "raman_active": false, "kinetic_energy": "O 99%", "motion": "stretches Mg–O"}, {"frequency_cm-1": 505, "symmetry": "T1g", "relative_intensity": null, "raman_active": false, "kinetic_energy": "O 99%", "motion": "stretches Mg–O"}, {"frequency_cm-1": 542, "symmetry": "T1u", "relative_intensity": 0, "raman_active": false, "kinetic_energy": "Mg 92%"}, {"frequency_cm-1": 551, "symmetry": "A2u", "relative_intensity": null, "raman_active": false, "kinetic_energy": "Mg 100%"}, {"frequency_cm-1": 556, "symmetry": "T1u", "relative_intensity": 0, "raman_active": false, "kinetic_energy": "O 95%"}, {"frequency_cm-1": 578, "symmetry": "T2g", "relative_intensity": null, "raman_active": true, "kinetic_energy": "O 100%", "motion": "stretches Mg–O"}, {"frequency_cm-1": 583, "symmetry": "A1g", "relative_intensity": null, "raman_active": true, "kinetic_energy": "O 99%"}, {"frequency_cm-1": 588, "symmetry": "T1u", "relative_intensity": 0, "raman_active": false, "kinetic_energy": "O 74%, Mg 26%"}, {"frequency_cm-1": 594, "symmetry": "T2g", "relative_intensity": null, "raman_active": true, "kinetic_energy": "O 72%, Mg 28%"}, {"frequency_cm-1": 595, "symmetry": "T2u", "relative_intensity": null, "raman_active": false, "kinetic_energy": "O 73%, Mg 27%"}, {"frequency_cm-1": 597, "symmetry": "Eg", "relative_intensity": null, "raman_active": true, "kinetic_energy": "O 73%, Mg 27%"}, {"frequency_cm-1": 597, "symmetry": "A1g", "relative_intensity": null, "raman_active": true, "kinetic_energy": "O 76%, Mg 24%"}, {"frequency_cm-1": 626, "symmetry": "T1u", "relative_intensity": 0, "raman_active": false, "kinetic_energy": "O 70%, Mg 30%"}, {"frequency_cm-1": 630, "symmetry": "A1g", "relative_intensity": null, "raman_active": true, "kinetic_energy": "O 71%, Mg 29%"}, {"frequency_cm-1": 631, "symmetry": "Eg", "relative_intensity": null, "raman_active": true, "kinetic_energy": "O 70%, Mg 30%"}]}, "ground_state": {"method": "r²SCAN", "program": "dft", "energy_above_hull_meV_per_atom": 3, "magnetic_order": "none"}, "notes_on_the_results": {"notes": ["By symmetry, the optical modes are 6A1g + 9Eg + 10T2g, seen in Raman spectra alone; 20T1u, seen in infrared spectra alone; and 3A2g + 3A2u + 3Eu + 9T1g + 12T2u, seen in neither.", "The Born charges, as means over directions and each element's atoms, are 1.98 for Mg, 2.18 for Zn and −1.99 for O. A flat surface's strongest phonon polariton, at which the permittivity is −1, lies at 651 cm⁻¹."]}, "run_times": {"this_property": ["r²SCAN DFPT Γ-point phonons, permittivity and Born charges with their ground state (64 atoms, 3×3×3 k-mesh, further k-points of its own for the field's response): 2.7 min on 16 vCPUs (AMD EPYC)."]}}